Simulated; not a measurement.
{"material": "P2₁/m HfSe₃(101) on F-43m AlAs(100)", "family": "junctions of semiconductors and insulators", "design": {"substrate": "AlAs", "film": "HfSe3", "fit": 1}, "method": "One abrupt interface between two stoichiometric slabs in vacuum, at 0 K, with the film strained to the substrate. Each crystal was relaxed beforehand in r²SCAN+rVV10 in VASP. The learned potential PET-MAD ranked its faces and endings, and with D3 chose the arrangement, and but for a ferromagnet set the film's thinning and inner displacements and each slab's far face, which DFT holds as they are. r²SCAN+rVV10 in our DFT code (PAW, 480 eV, dipole correction) relaxed up to 6 Å on each side of the interface, and the same atoms of each slab alone, for up to three pairs of endings. The values are those of the pair with the highest work of separation less what its two cuts cost in the potential. Band edges are those of the unstrained bulk crystals in HSE06, plus any spin–orbit shift from r²SCAN in VASP, lined up by the atoms' potentials in each slab's middle, and followed to the interface along any field there.", "check_against_measurements": {"summary": "The valence offsets were compared with published measurements on 103 pairs, whatever face was measured, and the conduction offsets on 40, many of them derived from measured gaps. They were 0.91 and 0.93 eV off (root mean square). Half of the valence offsets were within 0.38 eV, but 19 missed by over 1 eV, and the worst by 3.9 eV. Sorted afterwards, those with a face that is said to be made neutral by a partly filled plane, or with a warning of a field, did no better than predicting no change, and those with a gap of over 6 eV were about 1.2 eV off. The work and the dipole are unchecked. About a fifth of the library was added after this comparison: most of its magnets, ordered alloys and semimetals, every crystal of over 24 atoms, and those with Pr, Nd or a noble gas.", "properties": {"valence offset": {"bar": "missed, with a mean error in a change of 0.92 eV, against a bar of 0.35 and 1.76 for predicting no change", "least_change_taken_as_resolved": "0.95 eV"}, "conduction offset": {"bar": "missed, with a mean error in a change of 0.70 eV, against a bar of 0.35 and 1.42 for predicting no change", "least_change_taken_as_resolved": "0.95 eV"}}}, "warnings": ["Nothing tests whether the two crystals would react, or whether this interface could be grown. Other faces, endings or oxygen contents can give very different values."], "caution": "Some of these results are doubtful; see the notes after them.", "substrate": {"formula": "AlAs", "space_group": "F-43m", "lattice_lengths_A": [5.667, 5.667, 5.667], "face": "(100)", "cells_in_the_ending": 2, "outer_planes_before_relaxing": "As, Al₂ at 1.4 Å, As₂ at 2.8 Å", "hse06_gap_eV": 1.98, "spin_orbit_coupling_included": true, "bare_ionisation_energy_eV": 6.66, "bare_electron_affinity_eV": 4.68}, "film": {"formula": "HfSe3", "space_group": "P2_1/m", "lattice_lengths_A": [5.377, 3.723, 9.495], "face": "(101)", "cells_in_the_ending": 1, "outer_planes_before_relaxing": "Se, HfSe at 1.9 Å", "hse06_gap_eV": 0.83, "spin_orbit_coupling_included": true, "bare_ionisation_energy_eV": 5.39, "bare_electron_affinity_eV": 4.56}, "fit": "3 cells of HfSe₃(101) on 8 of AlAs(100), with [10-1] along [001], in 128.5 Å² and 232 atoms; the film is strained by +1.5% and −1.5% in the plane and +0.3% along its normal", "values": {"valence_offset_eV": 0.58, "conduction_offset_eV": -0.58, "work_of_separation_J_per_m2": 0.95, "shortest_distance_across_A": 2.43, "interface_dipole_eV": -0.7, "alignment": "straddling (type I), with the lower conduction edge in HfSe₃ and the higher valence edge in HfSe₃"}, "standard_errors": {"work_of_separation_J_per_m2": 0.24, "valence_offset_eV": 0.04, "conduction_offset_eV": 0.04, "interface_dipole_eV": 0.48, "shortest_distance_across_A": 0.04}, "definitions": {"valence_offset_eV": "The film's valence edge less the substrate's.", "conduction_offset_eV": "The film's conduction edge less the substrate's.", "work_of_separation_J_per_m2": "The energy to part the interface into two relaxed slabs, with the film still strained.", "shortest_distance_across_A": "The shortest distance between an atom of the substrate and one of the film.", "interface_dipole_eV": "How far joining raises the film's levels against the substrate's, from where a common vacuum level puts them.", "standard_errors": "Rough allowances for tied endings, a field in a slab or charge in r²SCAN's bands. They aren't statistical, and leave out the method's own error."}, "search": ["the learned potential PET-MAD, with D3's dispersion, relaxed 64 placings of 4 pairs of endings, and has a work of separation of 0.84 J/m² for this one", "AlAs(100) is made neutral by a partly filled outer plane, and ends, before relaxing and in 2 cells of its face, in As, Al₂ at 1.4 Å, As₂ at 2.8 Å", "HfSe₃ ends, before relaxing and in one cell of its face, in Se, HfSe at 1.9 Å"], "other_endings": ["in the same DFT with HfSe₃ ending in Se₂, HfSe at 1.4 Å, HfSe at 1.9 Å, which ranks 0.03 J/m² behind: valence offset +0.62 eV, conduction offset −0.54 eV, dipole −0.56 eV and work of separation 0.87 J/m²", "in the same DFT with AlAs ending in Al, As₂ at 1.4 Å, Al₂ at 2.8 Å and HfSe₃ ending in Se₂, HfSe at 1.4 Å, HfSe at 1.9 Å, which ranks 0.13 J/m² behind: valence offset +0.51 eV, conduction offset −0.65 eV, dipole +0.26 eV and work of separation 0.46 J/m²", "another pair of endings ties with the first, in this ranking or in the potential's alone, so its values could have come first"], "bonding": "shortest distance across 2.43 Å (Se–Al, the film's atom first); contacts within 1.17 times their covalent radii and 0.7 Å of both atoms' shortest: Se–Al 4.7 per nm² at 2.43–2.66 Å, Se–As 2.3 per nm² at 2.45–2.50 Å", "structure": {"cell_A": [[8.015, 8.015, 0.0], [-8.015, 8.015, 0.0], [0.0, 0.0, 60.48]], "symbols": "As Al Al As As Al Al As As Al Al As As Al Al As As Al Al As As Al Al As As Al Al As As Al Al As As Al Al As As Al Al As As Al Al As As Al Al As As Al Al As As Al Al As As Al Al As As Al Al As As Al Al As As Al Al As As Al Al As As Al Al As As Al Al As As Al Al As As Al Al As As Al Al As As Al Al As As Al Al As As Al Al As As Al Al As Se Hf Se Se Se Se Se Hf Hf Se Se Se Se Se Se Hf Hf Se Se Se Se Se Se Hf Hf Se Se Se Se Se Se Hf Hf Se Se Se Se Se Hf Se Se Hf Se Se Se Se Se Hf Hf Se Se Se Se Se Se Hf Hf Se Se Se Se Se Se Hf Hf Se Se Se Se Se Se Hf Hf Se Se Se Se Se Hf Se Se Hf Se Se Se Se Se Hf Hf Se Se Se Se Se Se Hf Hf Se Se Se Se Se Se Hf Hf Se Se Se Se Se Se Hf Hf Se Se Se Se Se Hf Se", "substrate_atoms": 112, "positions_from_the_learned_potential_A": [[-2.0, 3.98, 7.39], [-3.48, 4.01, 9.18], [-0.53, 4.01, 9.18], [-0.0, 6.01, 10.5], [0.0, 2.0, 10.49], [-2.0, 6.03, 11.93], [6.01, 9.99, 11.92], [-2.0, 4.01, 13.34], [2.0, 4.01, 13.34], [-0.0, 0.0, 14.75], [0.0, 4.01, 14.75], [-0.0, 6.01, 16.17], [0.0, 2.0, 16.17], [-2.0, 6.01, 17.59], [-2.0, 2.0, 17.59], [-2.0, 4.01, 19.0], [2.0, 4.01, 19.0], [-0.0, 0.0, 20.42], [0.0, 4.01, 20.42], [0.04, 6.01, 21.82], [-0.02, 1.98, 21.85], [2.0, 2.01, 23.23], [2.01, 5.99, 23.26], [-1.98, 4.03, 24.58], [1.91, 3.99, 24.66], [0.08, 0.68, 25.93], [-0.12, 4.08, 26.21], [-0.32, 2.17, 27.79], [-6.01, 7.99, 7.39], [-7.49, 8.01, 9.18], [-4.53, 8.02, 9.18], [-4.01, 10.02, 10.5], [-4.0, 6.01, 10.49], [2.0, 2.03, 11.93], [2.0, 14.0, 11.92], [-6.01, 8.01, 13.34], [-2.0, 8.01, 13.34], [4.01, 12.02, 14.75], [-4.01, 8.01, 14.75], [-4.01, 10.02, 16.17], [-4.01, 6.01, 16.17], [-6.01, 10.02, 17.59], [-6.01, 6.01, 17.59], [-6.01, 8.01, 19.0], [-2.0, 8.01, 19.0], [4.01, 12.02, 20.42], [-4.01, 8.01, 20.42], [-4.04, 10.02, 21.79], [-4.02, 6.02, 21.85], [-1.97, 6.04, 23.17], [-2.0, 10.02, 23.1], [-5.96, 8.02, 24.71], [-1.99, 8.07, 24.52], [-3.96, 4.56, 25.77], [-3.88, 7.94, 26.05], [-3.61, 6.06, 27.62], [2.01, 7.99, 7.39], [0.52, 8.01, 9.18], [3.48, 8.02, 9.18], [4.01, 10.02, 10.5], [4.01, 6.01, 10.49], [2.0, 10.04, 11.93], [2.0, 5.99, 11.92], [2.0, 8.01, 13.34], [6.01, 8.01, 13.34], [-4.01, 12.02, 14.75], [4.01, 8.01, 14.75], [4.01, 10.02, 16.17], [4.01, 6.01, 16.17], [2.0, 10.02, 17.59], [2.0, 6.01, 17.59], [2.0, 8.01, 19.0], [6.01, 8.01, 19.0], [-4.01, 12.02, 20.42], [4.01, 8.01, 20.42], [3.97, 10.01, 21.87], [4.02, 6.03, 21.87], [6.03, 6.05, 23.28], [5.97, 9.99, 23.24], [1.98, 7.89, 24.88], [5.99, 8.05, 24.82], [-4.11, 11.83, 26.14], [4.02, 7.35, 26.19], [5.18, 5.51, 27.4], [-2.0, 12.0, 7.39], [-3.48, 12.02, 9.18], [-0.53, 12.02, 9.18], [-0.0, 14.03, 10.5], [0.0, 10.02, 10.49], [6.01, 6.03, 11.93], [-2.0, 9.99, 11.92], [-2.0, 12.02, 13.34], [2.0, 12.02, 13.34], [-0.0, 8.01, 14.75], [-0.0, 12.02, 14.75], [-0.0, 14.03, 16.17], [0.0, 10.02, 16.17], [6.01, 6.01, 17.59], [-2.0, 10.02, 17.59], [-2.0, 12.02, 19.0], [2.0, 12.02, 19.0], [0.0, 8.01, 20.42], [-0.0, 12.02, 20.42], [-0.01, 14.04, 21.84], [0.08, 10.01, 21.86], [2.05, 9.95, 23.37], [1.97, 14.03, 23.24], [-2.15, 11.97, 24.53], [1.91, 12.06, 24.74], [-0.19, 8.15, 26.16], [-0.25, 11.69, 25.96], [0.65, 10.07, 27.5], [-3.04, 10.19, 53.09], [-1.55, 9.02, 51.08], [-4.26, 8.97, 51.48], [-1.72, 11.5, 50.15], [-5.56, 7.69, 48.82], [-2.15, 8.41, 48.51], [0.41, 10.98, 47.44], [-2.31, 10.91, 47.44], [-3.81, 6.77, 46.92], [-6.55, 6.69, 46.93], [-4.01, 9.24, 45.8], [-0.57, 9.97, 45.56], [0.27, 13.55, 44.39], [-4.3, 6.27, 44.15], [-1.78, 8.82, 43.06], [-4.5, 8.73, 43.02], [2.06, 12.65, 42.51], [-0.67, 12.55, 42.46], [-6.16, 7.09, 41.38], [-2.72, 7.82, 41.14], [-1.88, 11.4, 39.97], [1.56, 12.13, 39.73], [-3.93, 6.67, 38.64], [1.36, 14.59, 38.61], [-0.1, 10.49, 38.09], [-2.82, 10.4, 38.05], [-0.29, 12.95, 36.97], [-4.88, 5.66, 36.73], [-4.04, 9.25, 35.56], [-0.59, 9.98, 35.32], [1.94, 12.53, 34.2], [-0.78, 12.48, 34.19], [-2.29, 8.31, 33.69], [-5.0, 8.21, 33.66], [-2.45, 10.82, 32.57], [0.99, 11.54, 32.27], [-2.97, 7.66, 30.82], [-0.49, 10.03, 29.61], [-3.2, 10.14, 30.11], [-3.55, 9.85, 27.44], [-0.37, 7.52, 53.09], [1.13, 6.35, 51.08], [-1.59, 6.29, 51.48], [0.95, 8.83, 50.15], [-2.89, 5.02, 48.82], [0.52, 5.74, 48.51], [3.08, 8.31, 47.44], [0.36, 8.24, 47.44], [-1.14, 4.1, 46.92], [-3.88, 4.02, 46.93], [-1.33, 6.57, 45.8], [2.1, 7.3, 45.56], [2.94, 10.88, 44.39], [-1.63, 3.6, 44.15], [0.9, 6.15, 43.06], [-1.83, 6.06, 43.02], [4.73, 9.97, 42.51], [2.0, 9.88, 42.46], [-3.49, 4.42, 41.38], [-0.05, 5.14, 41.14], [0.79, 8.73, 39.97], [4.23, 9.46, 39.73], [-1.26, 4.0, 38.64], [4.03, 11.92, 38.61], [2.58, 7.82, 38.09], [-0.15, 7.73, 38.05], [2.38, 10.28, 36.97], [-2.21, 2.99, 36.73], [-1.36, 6.58, 35.56], [2.08, 7.31, 35.32], [4.61, 9.87, 34.15], [1.89, 9.8, 34.2], [0.35, 5.6, 33.71], [-2.38, 5.58, 33.68], [0.21, 8.1, 32.6], [3.62, 8.84, 32.28], [-0.42, 4.89, 31.01], [1.94, 7.17, 29.11], [-0.4, 7.36, 30.17], [-1.12, 6.24, 27.56], [2.3, 4.85, 53.09], [-4.22, 11.69, 51.08], [1.08, 3.62, 51.48], [3.62, 6.16, 50.15], [-0.22, 2.35, 48.82], [-4.82, 11.08, 48.51], [-2.26, 13.65, 47.44], [3.03, 5.57, 47.44], [-6.48, 9.44, 46.92], [-1.2, 1.34, 46.93], [1.34, 3.9, 45.8], [-3.24, 12.64, 45.56], [5.61, 8.21, 44.39], [-6.97, 8.94, 44.15], [-4.45, 11.49, 43.06], [0.84, 3.38, 43.02], [-0.62, 15.32, 42.51], [4.67, 7.21, 42.46], [-0.81, 1.75, 41.38], [-5.4, 10.49, 41.14], [3.46, 6.06, 39.97], [-1.11, 14.8, 39.73], [-6.6, 9.34, 38.64], [6.71, 9.25, 38.61], [-2.77, 13.16, 38.09], [2.52, 5.06, 38.05], [5.05, 7.61, 36.97], [-7.55, 8.34, 36.73], [1.31, 3.9, 35.56], [-3.26, 12.65, 35.32], [-0.72, 15.2, 34.21], [4.57, 7.14, 34.21], [-4.97, 10.95, 33.7], [0.32, 2.86, 33.7], [2.88, 5.47, 32.68], [-1.69, 14.24, 32.28], [-5.63, 10.3, 30.99], [4.71, 4.9, 29.69], [2.07, 4.84, 30.3], [1.59, 3.71, 27.95]], "relaxed_positions_A": [[-2.0, 3.98, 7.39], [-3.48, 4.01, 9.18], [-0.53, 4.01, 9.18], [0.0, 6.01, 10.5], [0.0, 2.0, 10.49], [-2.0, 6.03, 11.93], [6.01, 9.99, 11.92], [-2.0, 4.01, 13.34], [2.0, 4.01, 13.34], [0.0, 0.0, 14.75], [0.0, 4.01, 14.75], [0.0, 6.01, 16.17], [0.0, 2.0, 16.17], [-2.0, 6.01, 17.59], [-2.0, 2.0, 17.59], [-2.0, 4.01, 19.0], [2.0, 4.01, 19.0], [0.0, 0.0, 20.42], [0.0, 4.01, 20.42], [0.02, 6.02, 21.8], [0.01, 2.0, 21.81], [2.01, 2.03, 23.23], [1.98, 6.05, 23.27], [-2.0, 4.03, 24.58], [1.74, 4.03, 24.62], [0.12, 0.64, 25.93], [-0.2, 4.08, 26.25], [-0.41, 2.1, 27.77], [-6.01, 7.99, 7.39], [-7.49, 8.01, 9.18], [-4.53, 8.02, 9.18], [-4.01, 10.02, 10.5], [-4.0, 6.01, 10.49], [2.0, 2.03, 11.93], [2.0, 14.0, 11.92], [-6.01, 8.01, 13.34], [-2.0, 8.01, 13.34], [4.01, 12.02, 14.75], [-4.01, 8.01, 14.75], [-4.01, 10.02, 16.17], [-4.01, 6.01, 16.17], [-6.01, 10.02, 17.59], [-6.01, 6.01, 17.59], [-6.01, 8.01, 19.0], [-2.0, 8.01, 19.0], [4.01, 12.02, 20.42], [-4.01, 8.01, 20.42], [-4.03, 10.01, 21.79], [-4.04, 6.02, 21.85], [-1.98, 6.04, 23.18], [-1.97, 10.04, 23.11], [-5.9, 8.05, 24.72], [-1.89, 8.08, 24.52], [-4.05, 4.57, 25.68], [-3.79, 8.04, 26.02], [-3.54, 6.1, 27.52], [2.01, 7.99, 7.39], [0.52, 8.01, 9.18], [3.48, 8.02, 9.18], [4.01, 10.02, 10.5], [4.01, 6.01, 10.49], [2.0, 10.04, 11.93], [2.0, 5.99, 11.92], [2.0, 8.01, 13.34], [6.01, 8.01, 13.34], [-4.01, 12.02, 14.75], [4.01, 8.01, 14.75], [4.01, 10.02, 16.17], [4.01, 6.01, 16.17], [2.0, 10.02, 17.59], [2.0, 6.01, 17.59], [2.0, 8.01, 19.0], [6.01, 8.01, 19.0], [-4.01, 12.02, 20.42], [4.01, 8.01, 20.42], [3.96, 10.02, 21.86], [4.02, 6.03, 21.87], [6.05, 5.98, 23.29], [6.0, 10.04, 23.18], [2.0, 7.98, 24.85], [6.12, 8.08, 24.66], [-4.35, 12.0, 26.08], [4.16, 7.22, 25.79], [4.73, 5.64, 27.48], [-2.0, 12.0, 7.39], [-3.48, 12.02, 9.18], [-0.53, 12.02, 9.18], [0.0, 14.03, 10.5], [0.0, 10.02, 10.49], [6.01, 6.03, 11.93], [-2.0, 9.99, 11.92], [-2.0, 12.02, 13.34], [2.0, 12.02, 13.34], [0.0, 8.01, 14.75], [0.0, 12.02, 14.75], [0.0, 14.03, 16.17], [0.0, 10.02, 16.17], [6.01, 6.01, 17.59], [-2.0, 10.02, 17.59], [-2.0, 12.02, 19.0], [2.0, 12.02, 19.0], [0.0, 8.01, 20.42], [0.0, 12.02, 20.42], [0.02, 14.02, 21.85], [0.1, 10.02, 21.84], [2.04, 10.1, 23.42], [1.98, 13.95, 23.34], [-2.27, 11.93, 24.54], [1.76, 12.06, 24.91], [-0.12, 8.27, 26.22], [-1.63, 11.7, 26.86], [0.36, 10.36, 27.57], [-3.18, 9.74, 53.28], [-1.69, 8.57, 51.26], [-4.41, 8.51, 51.67], [-1.87, 11.05, 50.33], [-5.71, 7.24, 49.0], [-2.29, 7.96, 48.7], [0.27, 10.53, 47.63], [-2.46, 10.46, 47.62], [-3.95, 6.32, 47.1], [-6.69, 6.24, 47.12], [-4.15, 8.79, 45.98], [-0.72, 9.52, 45.74], [0.12, 13.1, 44.57], [-4.45, 5.82, 44.33], [-1.92, 8.37, 43.24], [-4.64, 8.28, 43.21], [1.91, 12.19, 42.69], [-0.82, 12.1, 42.65], [-6.3, 6.64, 41.57], [-2.87, 7.36, 41.33], [-2.03, 10.95, 40.16], [1.41, 11.68, 39.92], [-4.07, 6.22, 38.83], [1.22, 14.14, 38.79], [-0.24, 10.04, 38.28], [-2.97, 9.95, 38.23], [-0.44, 12.5, 37.15], [-5.02, 5.21, 36.91], [-4.18, 8.8, 35.74], [-0.74, 9.53, 35.5], [1.8, 12.08, 34.37], [-0.92, 12.03, 34.37], [-2.42, 7.86, 33.87], [-5.13, 7.81, 33.81], [-2.55, 10.34, 32.84], [0.83, 11.09, 32.45], [-3.02, 7.3, 31.05], [-0.63, 9.6, 29.68], [-3.27, 9.88, 30.34], [-3.51, 9.99, 27.45], [-0.51, 7.07, 53.28], [0.98, 5.89, 51.26], [-1.74, 5.84, 51.67], [0.8, 8.38, 50.33], [-3.03, 4.57, 49.0], [0.38, 5.29, 48.7], [2.94, 7.86, 47.63], [0.21, 7.79, 47.62], [-1.28, 3.65, 47.1], [-4.02, 3.56, 47.12], [-1.48, 6.12, 45.98], [1.95, 6.84, 45.74], [2.79, 10.43, 44.57], [-1.78, 3.15, 44.33], [0.75, 5.7, 43.24], [-1.97, 5.6, 43.21], [4.58, 9.52, 42.69], [1.86, 9.43, 42.65], [-3.63, 3.97, 41.57], [-0.2, 4.69, 41.33], [0.64, 8.28, 40.16], [4.09, 9.01, 39.92], [-1.4, 3.55, 38.83], [3.89, 11.47, 38.79], [2.43, 7.37, 38.28], [-0.3, 7.28, 38.23], [2.23, 9.83, 37.15], [-2.35, 2.54, 36.91], [-1.51, 6.12, 35.74], [1.93, 6.86, 35.5], [4.48, 9.42, 34.34], [1.75, 9.35, 34.38], [0.23, 5.19, 33.88], [-2.48, 5.13, 33.82], [0.09, 7.71, 32.83], [3.48, 8.4, 32.45], [-0.39, 4.51, 31.13], [1.96, 6.93, 29.5], [-0.46, 6.99, 30.39], [-1.05, 6.24, 27.57], [2.16, 4.39, 53.28], [-4.36, 11.24, 51.26], [0.94, 3.17, 51.67], [3.47, 5.71, 50.33], [-0.36, 1.9, 49.0], [-4.96, 10.63, 48.7], [-2.4, 13.2, 47.63], [2.88, 5.12, 47.62], [-6.62, 8.99, 47.1], [-1.35, 0.89, 47.12], [1.19, 3.45, 45.98], [-3.39, 12.19, 45.74], [5.47, 7.76, 44.57], [-7.12, 8.49, 44.33], [-4.59, 11.04, 43.24], [0.7, 2.93, 43.21], [-0.76, 14.87, 42.69], [4.53, 6.76, 42.65], [-0.96, 1.29, 41.57], [-5.54, 10.04, 41.33], [3.31, 5.61, 40.16], [-1.26, 14.35, 39.92], [-6.74, 8.89, 38.83], [6.56, 8.8, 38.79], [-2.91, 12.71, 38.28], [2.38, 4.61, 38.23], [4.9, 7.16, 37.15], [-7.69, 7.88, 36.91], [1.16, 3.45, 35.74], [-3.41, 12.2, 35.5], [-0.87, 14.75, 34.42], [4.44, 6.69, 34.39], [-5.08, 10.53, 33.86], [0.22, 2.46, 33.82], [2.74, 5.05, 32.91], [-1.85, 13.77, 32.45], [-5.76, 9.9, 31.06], [4.81, 4.42, 30.17], [2.19, 4.51, 30.42], [1.52, 3.6, 27.98]], "largest_force_eV_per_A": 0.074}, "notes_on_the_results": {"known_limit": "An outer plane is only partly filled on HfSe₃(101) (which keeps Se of a plane of Se₂). Such a face's bare levels may be far from a real surface's, and so may the line-up where the crystals hardly bond. The comparison with measurements didn't count these among its partly filled polar planes. The crystals have begun to react or mix, which the values include, where atoms have lost at least half of their shortest bonds to their own crystal and are bonded to the other: 3 Se of HfSe₃ (from Se to As) and 1 Se of HfSe₃ (from Se to Al). Where a line on other endings gives only their values, their warnings weren't printed. Such an ending may have a field, charge in its bands, next to no gap or rearranged atoms, as about half of those in a test of junctions did. Our DFT code often warns that a k-mesh, which is shifted off Γ, lacks the crystal's symmetry. For 107 bulk crystals with that warning, the HSE06 gaps were within 0.1 eV of VASP's. Its effect on the slabs is untested.", "warnings": ["Alone, the slab of AlAs has states deep in its gap, as a face that isn't fully reconstructed does. Its bare levels, the dipole and the work may therefore be far from a real surface's.", "The interface has rearranged, moving an atom of Al in AlAs by 1.8 Å and an atom of Se in HfSe₃ by 2.5 Å. The work includes that, and another search could end elsewhere."]}, "run_times": ["structure search with the learned potential PET-MAD and D3 (232 atoms): 894 s on 16 vCPUs (AMD EPYC).", "r²SCAN+rVV10 potentials and edges of a bulk crystal in our DFT code, 2 runs (2 to 8 atoms): 4 to 6 s each on 16 vCPUs (AMD EPYC).", "HSE06 band edges of a bulk crystal in our DFT code, 2 runs (2 to 8 atoms): 6 to 15 s each on 16 vCPUs (AMD EPYC).", "r²SCAN+rVV10 relaxation of a slab in our DFT code, 9 runs (112 to 232 atoms): 128 to 4,136 s each on 16 vCPUs (AMD EPYC, Intel Xeon).", "r²SCAN+rVV10 single point of a slab in our DFT code, 7 runs (112 to 232 atoms): 40 to 461 s each on 16 vCPUs (AMD EPYC, Intel Xeon)."]}